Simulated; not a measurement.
{"formula": "FrTiTe2", "space_group": "C2/c", "property": "a calculation that gave no result", "of": {"calculation": "magnetocrystalline anisotropy", "settings": {"functional": "r2SCAN", "self-consistent": false}}, "method": {"name": "magnetocrystalline anisotropy, for the crystal as relaxed in r²SCAN+rVV10", "program": "dft"}, "notes": ["The remaining notes are on the crystal's structure and ground state.", "Nearly all the compounds of Fr from which the hull is built are copies of like elements' compounds, so a missing competing phase is likelier than usual.", "Without a U, the gap in r²SCAN+rVV10 of a compound with moments on an open d shell can be several times too narrow.", "r²SCAN+rVV10 can choose the wrong magnetic order, or give one to a crystal that really has none."], "caution": "The crystal's structure or ground state is in some doubt; see the notes after the results.", "structure": {"cell": {"a": 8.22, "b": 13.695, "c": 6.486, "beta": 113.11}, "sites": [["Fr", "4e", 0, 0.145, 0.25], ["Ti", "4e", 0, 0.5018, 0.25], ["Te", "8f", 0.199, 0.3908, 0.1023]], "relaxed_in": "r²SCAN+rVV10", "starting_structure": "a guess, made by putting other elements into another crystal's structure, with its cell estimated from like compounds, by learned potentials and a fit to DFT's volumes"}, "ground_state": {"method": "r²SCAN+rVV10", "program": "dft", "energy_above_hull_meV_per_atom": 0, "magnetic_order": "ferromagnetic", "kind_of_order_is_decided_in_this_method": false}, "notes_on_the_results": {"notes": ["The anisotropy is not settled, since second variation couldn't be solved, and self-consistent runs alone aren't made for an order of so low a symmetry. The finest k-mesh has 48 points, with a smearing of 0.05 eV.", "The remaining notes are on the crystal's structure and ground state.", "The magnetic order is undecided, since the lowest states are too close to rank with confidence."]}, "run_times": {"this_calculation": ["r²SCAN single point with force-theorem magnetic anisotropy, stopped by an error (8 atoms, 48 k-points, spin-polarised): 59 s on 16 vCPUs (Intel Xeon).", "r²SCAN single point (8 atoms, 48 k-points, spin-polarised): 66 s on 4 vCPUs (Intel Xeon).", "pymatgen, Ewald sums of magnetic dipoles: 1 s on 4 vCPUs (AMD EPYC).", "Together these used 20 vCPU-minutes."]}}